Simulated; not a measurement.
{"series": "added X (2.0 per nm², or 1/3 for each (1×1) cell of the unreconstructed face), on bare GaN(10-10)", "what_changes": "the halogen X", "about": "These values are gathered from the members' own records, and the series may have further members that aren't given here. A pair of members is compared in the methods that have both. The methods disagree on it if two put it in opposite orders, each by more than any stated margin, and it's otherwise too close to tell if one is within that margin. Signs are counted likewise. A percentage is null where the mean size is within the margin. Agreement between methods doesn't show that they're right.", "quantities": [{"quantity": "the mean energy of 1/2 X₂(g) → X(surface), in eV", "methods_and_checks": ["r²SCAN+rVV10, on the lowest structures that a search on learned potentials and DFT's relaxations found. A mean or a change counts from the starting surface. RPBE, rev-vdW-DF2 and HSE06 are single points on the r²SCAN+rVV10 structures and lattice, and of those only rev-vdW-DF2 has dispersion. The cell keeps the untreated lattice, so a modified layer can be strained. Energies have no zero-point, thermal or spin–orbit terms, and none is a barrier. These values haven't been checked against measurements."], "members": [{"member": "F", "note": "The added atoms lie on the surface, and break none of its back bonds.", "r²SCAN+rVV10": -3.2, "RPBE": -2.65, "rev-vdW-DF2": -2.79, "HSE06": -3.0}, {"member": "Cl", "note": "The added atoms lie on the surface, and break none of its back bonds.", "r²SCAN+rVV10": -1.75, "RPBE": -1.16, "rev-vdW-DF2": -1.36, "HSE06": -1.44}], "agreement": {"margin": 0.03, "all methods": {"on_each_member's_sign": {"agree": 2, "disagree": 0}, "on_each_pair's_order": {"agree": 1, "disagree": 0}}, "RPBE against r²SCAN+rVV10": {"on_each_member's_sign": {"agree": 2, "disagree": 0}, "on_each_pair's_order": {"agree": 1, "disagree": 0}, "mean_difference": 0.57, "mean_absolute_difference_as_percent_of_the_mean_size": 23.0, "mean_absolute_difference_in_changes_between_members_as_percent_of_their_mean_size": 2.8}, "rev-vdW-DF2 against r²SCAN+rVV10": {"on_each_member's_sign": {"agree": 2, "disagree": 0}, "on_each_pair's_order": {"agree": 1, "disagree": 0}, "mean_difference": 0.4, "mean_absolute_difference_as_percent_of_the_mean_size": 16.2, "mean_absolute_difference_in_changes_between_members_as_percent_of_their_mean_size": 1.4}, "HSE06 against r²SCAN+rVV10": {"on_each_member's_sign": {"agree": 2, "disagree": 0}, "on_each_pair's_order": {"agree": 1, "disagree": 0}, "mean_difference": 0.255, "mean_absolute_difference_as_percent_of_the_mean_size": 10.3, "mean_absolute_difference_in_changes_between_members_as_percent_of_their_mean_size": 7.6}}}, {"quantity": "the rise of the vacuum level over the slab's inside, in eV", "methods_and_checks": ["r²SCAN+rVV10, on the lowest structures that a search on learned potentials and DFT's relaxations found. A mean or a change counts from the starting surface. RPBE, rev-vdW-DF2 and HSE06 are single points on the r²SCAN+rVV10 structures and lattice, and of those only rev-vdW-DF2 has dispersion. The cell keeps the untreated lattice, so a modified layer can be strained. Energies have no zero-point, thermal or spin–orbit terms, and none is a barrier. These values haven't been checked against measurements."], "members": [{"member": "F", "r²SCAN+rVV10": 1.11, "RPBE": 1.18, "rev-vdW-DF2": 1.16, "HSE06": 1.15}, {"member": "Cl", "r²SCAN+rVV10": 0.96, "RPBE": 1.03, "rev-vdW-DF2": 0.95, "HSE06": 1.02}], "agreement": {"margin": 0.03, "all methods": {"on_each_member's_sign": {"agree": 2, "disagree": 0}, "on_each_pair's_order": {"agree": 1, "disagree": 0}}, "RPBE against r²SCAN+rVV10": {"on_each_member's_sign": {"agree": 2, "disagree": 0}, "on_each_pair's_order": {"agree": 1, "disagree": 0}, "mean_difference": 0.07, "mean_absolute_difference_as_percent_of_the_mean_size": 6.8, "mean_absolute_difference_in_changes_between_members_as_percent_of_their_mean_size": 0.0}, "rev-vdW-DF2 against r²SCAN+rVV10": {"on_each_member's_sign": {"agree": 2, "disagree": 0}, "on_each_pair's_order": {"agree": 1, "disagree": 0}, "mean_difference": 0.02, "mean_absolute_difference_as_percent_of_the_mean_size": 2.9, "mean_absolute_difference_in_changes_between_members_as_percent_of_their_mean_size": 40.0}, "HSE06 against r²SCAN+rVV10": {"on_each_member's_sign": {"agree": 2, "disagree": 0}, "on_each_pair's_order": {"agree": 1, "disagree": 0}, "mean_difference": 0.05, "mean_absolute_difference_as_percent_of_the_mean_size": 4.8, "mean_absolute_difference_in_changes_between_members_as_percent_of_their_mean_size": 13.3}}}]}